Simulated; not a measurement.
{"formula": "Rb6PoO6", "space_group": "R-3", "property": "orbital make-up of the electronic states", "method": {"name": "r²SCAN, with Löwdin's projections of the states", "program": "our DFT code", "known_error": "In our tests on 61 crystals, our DFT code and VASP agreed within 0.05 eV on a centre and 1 point on a share nine times in ten, but another choice of orbitals often changes a share by 10 to 60% of itself, and typically moves a centre by 0.1 eV, or by 0.3 for an early metal's d and 0.7 for a metal's p."}, "notes": ["Our DFT code projects the states on free atoms' orbitals, made orthogonal by Löwdin's method, and our own script averages over energy, so counts and shares are approximate.", "A shell's centre is the mean energy of the middle 80% of its filled states, over all its element's atoms, and its marks are the means around their 10% and 90% points. Its count includes its share of the bonds, so a formally empty shell has one too.", "What a shell has below the lowest energy that is counted, as in the 2s bands of N, O and F, is left out, so its count can be short.", "Energies are from the valence-band top, and states are counted down to −12 eV, or −17 for Rb 4p. A shell may have gaps between its marks, so its centre is a mean and needn't be a level. Weight in a distant band can pull a mark far out, and the centre too.", "The shares of the highest filled and the lowest empty state are means over any states that are degenerate with them. Those within 0.3 eV can differ, since a flatter band nearby can outweigh that state.", "These states are calculated without spin–orbit coupling, which would split Po 6p and Rb 4p.", "The remaining notes are on the crystal's structure and ground state.", "Nearly all the compounds of Po from which the hull is built are copies of like elements' compounds, so a missing competing phase is likelier than usual."], "caution": "Some of these results are doubtful; see the notes after them.", "structure": {"cell": {"a": 10.456, "c": 8.807}, "sites": [["Rb", "18f", 0.0458, 0.2551, 0.6644], ["Po", "3a", 0, 0, 0], ["O", "18f", 0.0331, 0.1778, 0.1379]], "relaxed_in": "r²SCAN", "starting_structure": "a guess, made by putting other elements into another crystal's structure, with its cell estimated from like compounds, by learned potentials and a fit to DFT's volumes"}, "values": {"filled_shells": {"Rb 4p": {"electrons_per_atom": 6.0, "centre_eV": -10.27, "lower_mark_eV": -10.8, "upper_mark_eV": -9.8}, "Po 6p": {"electrons_per_atom": 1.4, "centre_eV": -3.61, "lower_mark_eV": -3.7, "upper_mark_eV": -3.5}, "O 2p": {"electrons_per_atom": 5.2, "centre_eV": -0.98, "lower_mark_eV": -3.5, "upper_mark_eV": -0.1}}, "shares_within_0.3_eV_of_the_valence_band_top_percent": {"O 2p": 96, "the rest": 4}, "shares_within_0.3_eV_of_the_conduction_band_bottom_percent": {"O 2p": 41, "the rest": 59}, "shares_of_the_highest_filled_state_percent": {"O 2p": 97, "the rest": 3}, "shares_of_the_lowest_empty_state_percent": {"O 2p": 35, "the rest": 65}}, "ground_state": {"method": "r²SCAN", "program": "our DFT code", "energy_above_hull_meV_per_atom": 0, "magnetic_order": "none"}, "notes_on_the_results": {"notes": ["The highest energy at which Rb 4p holds most of the states is −9.70 eV, with no empty range between that and the next filled states.", "The rest of the states lies in shells that aren't named, such as most elements' outer s, or in no orbital, as between the atoms. At the conduction-band bottom it is so large that the named shells are a poor description. Most metals' empty p shells aren't projected on, so their neighbours' counts and shares take in part of that weight.", "The remaining notes are on the crystal's structure and ground state.", "Spin–orbit coupling narrows the gap in r²SCAN little, if at all. In our tests on such compounds of Pb, Bi or Po, that gap was typically 20 to 30% narrower than HSE06's, which may itself be too wide."]}, "run_times": {"this_property": ["Our DFT code, r²SCAN single point with density of states (13 atoms, 4×4×4 k-mesh, 9×9×9 k-mesh for the density of states): 25 s on 16 vCPUs (Intel Xeon)."]}}